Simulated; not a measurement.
{"formula": "FrAgGeO3", "space_group": "C2/m", "property": "orbital make-up of the electronic states", "method": {"name": "r²SCAN, with Löwdin's projections of the states", "program": "our DFT code", "known_error": "In our tests on 61 crystals, our DFT code and VASP agreed within 0.05 eV on a centre and 1 point on a share nine times in ten, but another choice of orbitals often changes a share by 10 to 60% of itself, and typically moves a centre by 0.1 eV, or by 0.3 for an early metal's d and 0.7 for a metal's p."}, "notes": ["Our DFT code projects the states on free atoms' orbitals, made orthogonal by Löwdin's method, and our own script averages over energy, so counts and shares are approximate.", "A shell's centre is the mean energy of the middle 80% of its filled states, over all its element's atoms, and its marks are the means around their 10% and 90% points. Its count includes its share of the bonds, so a formally empty shell has one too.", "What a shell has below the lowest energy that is counted, as in the 2s bands of N, O and F, is left out, so its count can be short.", "Energies are from the valence-band top, and states are counted down to −12 eV, or −17 for Ge 4s. A shell may have gaps between its marks, so its centre is a mean and needn't be a level. Weight in a distant band can pull a mark far out, and the centre too.", "The shares of the highest filled and the lowest empty state are means over any states that are degenerate with them. Those within 0.3 eV can differ, since a flatter band nearby can outweigh that state.", "The values leave out spin–orbit coupling.", "The remaining notes are on the crystal's structure and ground state.", "Nearly all the compounds of Fr from which the hull is built are copies of like elements' compounds, so a missing competing phase is likelier than usual.", "r²SCAN puts Cu's and Ag's filled d levels too high, so such a compound's gap is typically 0.8 to 1.5 eV too narrow, and can close."], "caution": "Some of these results are doubtful; see the notes after them.", "values": {"filled_shells": {"Ag 4d": {"electrons_per_atom": 9.7, "centre_eV": -2.76, "lower_mark_eV": -4.2, "upper_mark_eV": -1.1}, "Ge 4s": {"electrons_per_atom": 0.6, "centre_eV": -7.41, "lower_mark_eV": -7.9, "upper_mark_eV": -5.7}, "Ge 4p": {"electrons_per_atom": 1.0, "centre_eV": -4.49, "lower_mark_eV": -6.0, "upper_mark_eV": -2.2}, "O 2p": {"electrons_per_atom": 5.0, "centre_eV": -2.9, "lower_mark_eV": -6.0, "upper_mark_eV": -1.0}}, "shares_within_0.3_eV_of_the_valence_band_top_percent": {"Ag 4d": 51, "O 2p": 34, "the rest": 15}, "shares_within_0.3_eV_of_the_conduction_band_bottom_percent": {"O 2p": 15, "Ag 4d": 11, "Ge 4s": 6, "Ge 4p": 1, "the rest": 68}, "shares_of_the_highest_filled_state_percent": {"Ag 4d": 50, "O 2p": 36, "the rest": 13}, "shares_of_the_lowest_empty_state_percent": {"O 2p": 13, "Ag 4d": 12, "Ge 4s": 5, "the rest": 69}}, "structure": {"cell": {"a": 13.278, "b": 6.29, "c": 7.641, "beta": 120.66}, "sites": [["Fr", "4i", 0.1912, 0, 0.7064], ["Ag", "4g", 0, 0.2448, 0], ["Ge", "4i", 0.4545, 0, 0.6165], ["O", "4i", 0.3975, 0, 0.3429], ["O", "8j", 0.0808, 0.2636, 0.3121]], "relaxed_in": "r²SCAN", "starting_structure": "a guess, made by putting other elements into another crystal's structure, with its cell estimated from like compounds, by learned potentials and a fit to DFT's volumes"}, "ground_state": {"method": "r²SCAN", "program": "our DFT code", "energy_above_hull_meV_per_atom": 29, "magnetic_order": "none"}, "notes_on_the_results": {"notes": ["The rest of the states lies in shells that aren't named, such as most elements' outer s, or in no orbital, as between the atoms. At the conduction-band bottom it is so large that the named shells are a poor description. Most metals' empty p shells aren't projected on, so their neighbours' counts and shares take in part of that weight."]}, "run_times": {"this_property": ["Our DFT code, r²SCAN single point with density of states (12 atoms, 100 k-points, 900-point k-mesh for the density of states): 38 s on 16 vCPUs (Intel Xeon)."]}}